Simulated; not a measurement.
{"title": "Diffusion of Si through Ta₄N₅, as an interstitial", "series": ["Guests in Ta₄N₅, between the sites", "Si in conducting nitrides, between the sites"], "method": "Plane-wave PAW DFT in our DFT code, in a neutral periodic cell of the ideal crystal, of fixed size, at 0 K, with no zero-point energy or spin–orbit coupling. The learned potentials PET-MAD-S 1.6 and PET-OMat-S 1.0 proposed starting structures, and give none of the values. r²SCAN relaxed them with quicker settings: a 2×2×2 k-mesh, a smearing of 0.2 eV, coarser grids, larger cores for a host's late metals, and plane waves that fade out around 390 eV. r²SCAN's energies are single points at those structures, on a 5×5×5 mesh (interpolated from a coarser one) with that cutoff at 510 eV and a search for lower electronic and magnetic states, and are extrapolated from a smearing of 0.1 eV to none. PBEsol, RPBE and optB86b-vdW gave single points on the coarse mesh, with spin only where r²SCAN has moments and with those structures stretched to each one's own lattice, and take r²SCAN's correction for the mesh. HSE06 did likewise at r²SCAN's lattice, for r²SCAN's lowest form and highest saddle alone, though a hybrid on so coarse a mesh is unreliable in a conductor. Tantalum has 13 valence electrons.", "search": "As the barrier was high, each potential first led a narrow search of its own. Since a low form had been set aside, a wider search let a displaced atom go about 6.2 Å from the guest, in place of 4.7. That one isn't kept. In the one that is, the potential found 41 forms and tried 163 paths between them. Over all the searches, r²SCAN made 78 relaxations, screened the saddles that could matter by single points, and made 36 climbing-image elastic bands, from bent starts. No saddle's vibrations were calculated. The search lets the guest push out a host atom that stays near, but adds no other defect to the ideal crystal. This is diffusion through the perfect lattice, while in a real film grain boundaries are often much faster.", "definitions": "The migration barrier is the highest saddle of the lowest path found on which the guest can travel without end, over the defect's lowest form. The highest saddle over the guest's own element is the solution energy plus the barrier. The guest comes from diamond-cubic Si. A relaxation volume is by how much the defect would swell the crystal at a fixed shape (which the bulk modulus also assumes), and directions are on the conventional cell's three axes.", "known_errors": "Interstitials' barriers in compounds haven't been checked against measurements. In tests, a final mesh 1.6 times as dense moved 9 barriers by 0.01 eV on average (0.4% of their size, and 0.03 eV at most), and 21 vacancies' formation energies by 0.03 eV on average (1.4% of their size, and 0.13 eV at most). Cells of twice the size moved 14 barriers by 0.09 eV on average (3.0% of their size, and 0.39 eV at most), and 12 vacancies' formation energies by 0.07 eV on average (2.3% of their size, and 0.29 eV at most). VASP in our DFT code's place moved 7 barriers by 0.01 eV on average (0.3% of their size, and 0.02 eV at most), and 4 vacancies' formation energies by 0.01 eV on average (0.3% of their size, and 0.02 eV at most). The search can miss a lower path or form. Of 53 routes that a test searched again, twice as hard and with other potentials, 4 ended with a saddle or a resting form over 0.1 eV lower, and 2 with one that much higher, by up to 23% of the barrier. ", "host": {"name": "Ta₄N₅", "structure": "rock salt with ordered vacancies on a fifth of the metal sites", "space_group": "I4/m (87)", "r²SCAN lattice constants, Å": [6.864, 6.864, 4.267], "r²SCAN bulk modulus, GPa": 311, "supercell": "135 sites, at least 12.6 Å from their images", "formation energy, eV per atom": {"r²SCAN": -1.26, "PBEsol": -1.26, "RPBE": -0.89, "optB86b-vdW": -1.26}, "r²SCAN mean Bader charges, e": {"Ta": 2.19, "N": -1.75}, "r²SCAN chemical potentials, in eV from the pure elements'": {"Ta-rich": {"Ta": 0.0, "N": -2.27}, "N-rich (where Ta vacancies cost nothing)": {"Ta": -1.96, "N": -0.7}}}, "values": {"migration barrier, eV": {"r²SCAN": 4.37, "PBEsol": 4.85, "RPBE": 4.28, "optB86b-vdW": 4.61, "HSE06": 4.52}, "solution energy, eV": {"r²SCAN": 2.75, "PBEsol": 2.08, "RPBE": 2.85, "optB86b-vdW": 2.37}, "highest saddle over the guest's own element, eV": {"r²SCAN": 7.12, "PBEsol": 6.93, "RPBE": 7.13, "optB86b-vdW": 6.98}, "directions": "That barrier is for travel in all three dimensions.", "agreement": "r²SCAN, PBEsol, RPBE and optB86b-vdW put the migration barrier from 4.28 to 4.85 eV, a spread of 13% of r²SCAN's value."}, "rates": {"about": "Each is log₁₀ of a rate in s⁻¹, as ν exp(−E/kT) with that functional's energy. ν is 3.8 THz, the frequency in a sine-shaped well of the limiting hop's r²SCAN height, length and mass. That leaves out the entropy and the number of equivalent hops, which can add two or more decades, and an error of 0.1 eV is 0.75 decades at 400 °C.", "one interstitial's passages over the highest saddle": {"100 °C": {"r²SCAN": -46.4, "PBEsol": -52.9, "RPBE": -45.2, "optB86b-vdW": -49.7}, "400 °C": {"r²SCAN": -20.1, "PBEsol": -23.7, "RPBE": -19.5, "optB86b-vdW": -21.9}, "800 °C": {"r²SCAN": -7.9, "PBEsol": -10.2, "RPBE": -7.5, "optB86b-vdW": -9.1}}}, "the lowest form, in r²SCAN": {"form": "The guest lies off the sites, 2.13 Å from the nearest.", "guest's nearest atoms' distances, Å": {"N": [1.92, 1.92, 1.92, 1.92, 1.93, 1.93]}, "guest's Bader charge, e": 3.09, "guest's Bader volume, Å³": 3.1, "guest's moment, μB": 0.0, "relaxation volume, Å³": 3.6, "atoms around the guest (x y z from it, Å)": "N 1.83 -0.55 0.00; N -1.83 0.55 0.00; N -0.55 -1.83 0.00; N 0.55 1.83 0.00; N 0.00 0.00 -1.93; N 0.00 0.00 1.93; Ta -0.78 -2.00 -2.20; Ta -2.00 0.78 2.20; Ta 2.00 -0.78 2.21; Ta 0.78 2.00 -2.21; Ta 2.00 -0.78 -2.21; Ta -2.00 0.78 -2.21; Ta -0.78 -2.00 2.21; Ta 0.78 2.00 2.21; Ta 2.75 1.55 0.00; Ta -1.55 2.75 0.00; Ta 1.54 -2.75 0.00; Ta -2.75 -1.55 0.00"}, "the highest saddle, in r²SCAN": {"on a hop in which": "an atom of Ta moves 2.84 Å", "that atom's nearest atoms' distances, Å": {"N": [1.97, 1.97, 2.1, 2.1]}, "guest's nearest atoms' distances, Å": {"N": [1.8, 1.87, 1.89, 1.94, 1.94, 2.14]}, "guest's Bader charge, e": 3.1, "guest's Bader volume, Å³": 3.1, "guest's moment, μB": 0.0, "relaxation volume, Å³": 11.2, "atoms around the guest (x y z from it, Å)": "N 0.20 0.27 1.77; N 0.02 0.07 -1.87; N -0.58 -1.80 0.00; N -1.82 0.65 0.02; N 1.88 -0.47 -0.01; N 0.57 2.06 -0.04; Ta -0.81 -1.93 -2.16; Ta 1.50 -2.65 0.10; Ta -2.02 0.87 -2.12; Ta 2.05 -0.72 -2.19; Ta -2.76 -1.44 0.10; Ta 2.10 -0.79 2.17; Ta 0.78 2.09 -2.20; Ta 2.75 1.65 0.05; Ta 0.88 2.24 2.16; Ta -2.23 1.08 2.08; Ta -1.54 2.86 0.00; Ta -0.72 -0.79 3.15"}, "path": {"about": "Energies here are r²SCAN's with the quicker settings, over form A, which is the lowest with the final ones. These hops can be repeated without end, and each round advances the guest by 4.85 Å along [1 -1 0] on average.", "forms": {"A": {"energy, eV": 0.0, "form": "The guest lies off the sites, 2.13 Å from the nearest."}, "B": {"energy, eV": 1.08, "form": "The guest lies off the sites, 1.87 Å from the nearest. Empty or shared site: Ta (2.7 Å from the guest). An atom of Ta (4.1 Å from the guest) lies off the sites, 2.17 Å from an atom of N."}, "C": {"energy, eV": 0.53, "form": "The guest is on a site of Ta, 0.18 Å from its centre. An atom of Ta (3.2 Å from the guest) lies off the sites, 2.18 Å from an atom of N."}, "D": {"energy, eV": 1.82, "form": "The guest is on a site of Ta, 0.07 Å from its centre. Empty or shared site: Ta (3.0 Å from the guest). An atom of Ta (3.0 Å from the guest) lies off the sites, 2.14 Å from an atom of N. An atom of Ta (3.1 Å from the guest) lies off the sites, 2.15 Å from an atom of N."}}, "hops": [{"from": "A", "to": "B", "in which": "an atom of Ta moves 2.84 Å", "top, eV": 4.38}, {"from": "B", "to": "C", "in which": "the guest moves 2.77 Å", "top, eV": 2.3}, {"from": "C", "to": "D", "in which": "an atom of Ta moves 3.0 Å", "top, eV": 4.21}, {"from": "D", "to": "D", "in which": "the guest moves 3.0 Å", "top, eV": 3.46}, {"from": "D", "to": "C", "in which": "an atom of Ta moves 3.0 Å", "top, eV": 4.21}, {"from": "C", "to": "B", "in which": "the guest moves 2.77 Å", "top, eV": 2.3}, {"from": "B", "to": "A", "in which": "an atom of Ta moves 2.84 Å", "top, eV": 4.38}]}, "run_times": ["r²SCAN relaxation of the perfect supercell, in our DFT code (135 atoms): 188 s on 16 vCPUs (AMD EPYC).", "r²SCAN single points at the full cutoff, on the fine mesh with a search for lower electronic states, and on the coarse mesh, in our DFT code, 4 runs (135 to 136 atoms): 625 to 1,033 s each on 16 vCPUs (AMD EPYC).", "single points in PBEsol, RPBE, optB86b-vdW, in our DFT code, 2 runs (135 to 136 atoms): 196 to 2,028 s each on 8 vCPUs (AMD EPYC, Intel Xeon).", "relaxations of a reference crystal or molecule in each functional, in our DFT code, 8 runs (1 to 9 atoms): 5 to 170 s each on 8 vCPUs (AMD EPYC).", "a search for forms and paths with the learned potential PET-MAD-S 1.6, which only proposes structures, 2 runs (136 atoms): 3,330 to 6,844 s each on 8 vCPUs (AMD EPYC, Intel Xeon).", "a stretch of the search for the lowest path, which is many r²SCAN relaxations and elastic bands, in our DFT code, 15 runs (136 atoms): 3 to 4,326 s each on 16 vCPUs (AMD EPYC, Intel Xeon).", "a search for forms and paths with the learned potential PET-OMat-S 1.0, which only proposes structures (136 atoms): 2,775 s on 8 vCPUs (AMD EPYC).", "single points in HSE06, in our DFT code (136 atoms): 60 s on one H100."]}